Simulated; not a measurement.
{"formula": "Ag2PoAt", "space_group": "P-1", "property": "electric field gradients and quadrupole couplings", "method": {"name": "r²SCAN+rVV10", "program": "dft", "known_error": "In our tests on 74 crystals, 83 quadrupole couplings of various elements lay typically 10% from the measured ones, and within 25% four times in five, though small ones can be far off."}, "notes": ["The gradients are for atoms at rest. Vzz is the tensor's principal value of largest size. A site's number counts its element's sites in the structure's order.", "Spin–orbit coupling is left out, which can move the gradients at and beside Po and At. In our tests it moved some heavy elements' by next to nothing, and Bi's in Bi₂Se₃ by over half.", "We haven't compared a gradient at Po and At with measurement, so the known error doesn't cover it.", "The remaining notes are on the crystal's structure and ground state.", "Nearly all the compounds of At and Po from which the hull is built are copies of like elements' compounds, so a missing competing phase is likelier than usual.", "Spin–orbit coupling, left out unless a result names it, is strong in At. In our r²SCAN tests it raised four astatides' formation energies by 0.2 eV per At atom, lowered KAtF₄'s by as much, and narrowed the astatides' gaps by up to 0.9 eV."], "caution": "Some of these results are doubtful; see the notes after them.", "structure": {"cell": {"a": 4.536, "b": 6.853, "c": 8.351, "alpha": 83.72, "beta": 87.15, "gamma": 74.09}, "sites": [["Ag", "2i", 0.0156, 0.351, 0.2989], ["Ag", "2i", 0.1914, 0.9741, 0.1562], ["Po", "2i", 0.431, 0.7089, 0.9057], ["At", "2i", 0.2195, 0.2218, 0.631]], "relaxed_in": "r²SCAN+rVV10", "starting_structure": "a guess, made by putting other elements into another crystal's structure, with its cell estimated from like compounds, by learned potentials and a fit to DFT's volumes"}, "values": {"sites": {"Ag1": {"Vzz_1e21_V_per_m2": 4.1, "asymmetry": 0.9, "Vzz_axis": "at 83° to its shortest bond (to Po)"}, "Ag2": {"Vzz_1e21_V_per_m2": -3.62, "asymmetry": 0.95, "Vzz_axis": "towards a neighbouring Po"}, "Po": {"Vzz_1e21_V_per_m2": 103, "asymmetry": 0.61}, "At": {"Vzz_1e21_V_per_m2": 38.3, "asymmetry": 0.29}}}, "ground_state": {"method": "r²SCAN+rVV10", "program": "dft", "energy_above_hull_meV_per_atom": 64, "magnetic_order": "none"}, "notes_on_the_results": {"notes": ["By Löwdin's projections, Ag1's d orbitals hold 9.91 electrons, and dxy + dx²−y² − (dxz + dyz)/2 − dz² is −0.02, with z along the axis of Vzz; Ag2's d orbitals hold 9.91 electrons, and dxy + dx²−y² − (dxz + dyz)/2 − dz² is 0.00, with z along the axis of Vzz. These counts move charge from anions to cations, so they compare only between sites with like neighbours, and to about 0.03 electron. A positive imbalance makes Vzz more positive, but uneven p orbitals, which aren't counted, often outweigh it.", "At Po and At, a coarser mesh of k-points may change the gradient by up to a quarter, or by 0.04 × 10²¹ V/m² where it is small.", "Where the asymmetry is near 1, Vzz's sign and axis say little.", "The remaining notes are on the crystal's structure and ground state.", "Spin–orbit coupling takes the ground state's density of states at the Fermi level from 0.06 to 0.03 per eV per atom."]}, "run_times": {"this_property": ["r²SCAN+rVV10 single point with electric field gradients, 2 runs (8 atoms): 79 s (768 k-points) and 1.8 min (1,728 k-points) on 16 vCPUs (Intel Xeon).", "r²SCAN+rVV10 single point (8 atoms, 385 k-points): 55 s on 16 vCPUs (Intel Xeon).", "Together these used 64 vCPU-minutes."]}}